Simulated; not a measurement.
{"material": "Fm-3m Co(110) on Fm-3m PbSe(110)", "family": "metals on semiconductors and insulators", "design": {"substrate": "PbSe", "film": "Co Fm-3m", "fit": 1}, "method": "One abrupt interface between two stoichiometric slabs in vacuum, at 0 K, with the film strained to the substrate. Indices are on the axes of each space group's standard setting. Each crystal was relaxed beforehand in r²SCAN+rVV10 in VASP. The learned potential PET-MAD ranked its faces and endings, and with D3 chose the arrangement, and but for magnetic metals and some other magnets set the film's thinning and inner displacements and each slab's far face, which DFT holds as they are. r²SCAN+rVV10 in our DFT code (PAW, 480 eV, dipole correction) relaxed up to 6 Å on each side of the interface, and the same atoms of each slab alone, for up to three pairs of endings. The values are those of the pair with the highest work of separation less the cost of its two cuts, which is the potential's less what the bare slabs gain in DFT. Band edges are those of the unstrained bulk crystals in HSE06, plus any spin–orbit shift, lined up by the atoms' potentials in each slab's middle, and followed to the interface along any field there. The spin–orbit shifts of PbSe are HSE06's own, on that build. They're how far the whole zone's edges move, against the mean potential, when the coupling is turned on.", "check_against_measurements": {"summary": "The barriers were compared with published measurements on 249 pairs, whatever face was measured and with a pair's two barriers related by its measured gap, and were 0.45 eV off for electrons and 0.53 for holes (root mean square), with the largest misses on wide gaps. Their differences between two substrates under one metal beat predicting none, though for electrons only narrowly without the gaps of over 5 eV, but those between two metals on one substrate didn't: they were 0.44 eV off against 0.38, though 70% of those measured at 0.2 eV or more had the right sign. The works were compared with those of 62 pairs, mostly from liquid drops on ceramics or glass and then raised by 28% (the median by which the solid metals' calculated surface energies exceed their liquids' measured surface tensions), and were 0.76 J/m² too high on average, most of all on nitrides, SiC and diamond, and their differences were worse than predicting none (1.04 against 0.54 J/m²). The dipole is unchecked. Where two metals' barriers were calculated to differ by 0.65 eV or more, the measured difference was typically a third of that, so a ranking of metals is the calculation's, and may not hold in real contacts. The 25 electron barriers that were calculated at 0.6 eV or less, with 1.5 eV or more for holes, were 0.5 eV too low on average. About a fifth of the library was added after this comparison: most of its magnets, ordered alloys and semimetals, every crystal of over 24 atoms, and those with Pr, Nd or a noble gas. Eleven electron barriers with those metals, seven of them Cr's, were then 0.77 eV off, or 0.43 without Cr on BN, which was 2.2 eV too low. Three more were stopped unfinished.", "properties": {"electron barrier": {"bar": "missed, with an error in a change of substrate of 0.63 eV, against a bar of 0.40 and 1.31 for predicting no change", "least_change_taken_as_resolved": "0.65 eV"}, "hole barrier": {"bar": "missed, with an error in a change of substrate of 0.80 eV, against a bar of 0.40 and 1.71 for predicting no change", "least_change_taken_as_resolved": "0.8 eV"}}, "failed": {"a barrier's change between two metals on one substrate": "an error of 0.44 eV, against a bar of 0.40 and 0.38 for predicting no change", "work of separation": "an error in a change of 1.04 J/m², against a bar of 0.45 and 0.54 for predicting no change"}}, "known_limit": "Against measurements of liquid metals on crystals with a gap, this method's works of separation did worse than predicting no change. They are those of ideal, clean faces, and can be many times the measured ones, above all on diamond, SiC and nitrides. Our DFT code often warns that a k-mesh, which is shifted off Γ, lacks the crystal's symmetry. For 107 bulk crystals with that warning, the HSE06 gaps were within 0.1 eV of VASP's. Its effect on the slabs is untested.", "warnings": ["Nothing tests how far the two crystals would react in time, or whether this interface could be grown. Other faces, endings or oxygen contents can give very different values."], "caution": "Some of these results are doubtful; see the notes after them.", "substrate": {"formula": "PbSe", "space_group": "Fm-3m", "lattice_lengths_A": [6.145, 6.145, 6.145], "face": "(110)", "cells_in_the_ending": 1, "outer_planes_before_relaxing": "PbSe, PbSe at 2.2 Å", "on_the_relaxed_bare_face": "each element's outermost atom lies at a depth of 0.0 Å for Se and 0.1 Å for Pb", "hse06_gap_eV": 0.15, "r2scan_rvv10_gap_without_spin_orbit_coupling_eV": 0.57, "spin_orbit_coupling_included": true, "bare_ionisation_energy_eV": 4.7, "bare_electron_affinity_eV": 4.54}, "film": {"formula": "Co", "space_group": "Fm-3m", "lattice_lengths_A": [3.502, 3.502, 3.502], "face": "(110)", "cells_in_the_ending": 1, "outer_planes_before_relaxing": "Co, Co at 1.2 Å, Co at 2.5 Å", "note": "The lattice lengths are the unstrained crystal's, and the bare levels the strained film's.", "bare_work_function_eV": 4.53}, "fit": "3 cells of Co(110) on 1 of PbSe(110), with [1-1-2] along [1-10], in 26.7 Å² and 52 atoms; the film is strained by +1.3% and +1.3% in the plane and −1.4% along its normal", "values": {"electron_barrier_eV": null, "hole_barrier_eV": null, "work_of_separation_J_per_m2": 1.81, "shortest_distance_across_A": 2.42, "interface_dipole_eV": null}, "standard_errors": {"electron_barrier_eV": null, "hole_barrier_eV": null, "interface_dipole_eV": null}, "definitions": {"electron_barrier_eV": "The substrate's conduction edge less the Fermi level.", "hole_barrier_eV": "The Fermi level less the substrate's valence edge.", "work_of_separation_J_per_m2": "The energy to part the interface into two relaxed slabs, with the film still strained.", "shortest_distance_across_A": "The shortest distance between an atom of the substrate and one of the film.", "interface_dipole_eV": "How far joining raises the film's levels against the substrate's, from where a common vacuum level puts them.", "standard_errors": "Rough allowances for tied endings, a field in a slab, charge in r²SCAN's bands or a semimetal's gap on the k-mesh. They aren't statistical, and leave out the method's own error."}, "search": ["the learned potential PET-MAD, with D3's dispersion, relaxed 32 placings, and has a work of separation of 2.60 J/m² for this one", "PbSe ends, before relaxing and in one cell of its face, in PbSe, PbSe at 2.2 Å", "the potential has no spin, and was given Ni in place of Co", "in the search, ferromagnetic Co kept its bulk's structure throughout"], "other_endings": [], "bonding": "shortest distance across 2.42 Å (Co–Se, the film's atom first); contacts within 1.17 times their covalent radii and 0.7 Å of both atoms' shortest: Co–Se 18.7 per nm² at 2.42–2.58 Å, Co–Pb 15.0 per nm² at 2.66–3.07 Å", "structure": {"cell_A": [[4.345, 0.0, 0.0], [0.0, 6.145, 0.0], [0.0, 0.0, 48.0]], "symbols": "Pb Se Pb Se Pb Se Pb Se Pb Se Pb Se Pb Se Pb Se Pb Se Pb Se Pb Se Co Co Co Co Co Co Co Co Co Co Co Co Co Co Co Co Co Co Co Co Co Co Co Co Co Co Co Co Co Co", "substrate_atoms": 22, "positions_from_the_learned_potential_A": [[0.0, 0.2, 6.8], [4.34, 2.99, 6.76], [2.17, 3.08, 8.7], [2.17, 6.14, 8.73], [0.0, 0.03, 11.11], [0.0, 3.04, 11.11], [2.17, 3.07, 13.19], [2.17, 0.0, 13.19], [0.0, 0.0, 15.37], [0.0, 3.07, 15.37], [2.17, 3.07, 17.54], [2.17, 0.0, 17.54], [0.0, 0.0, 19.71], [0.0, 3.07, 19.71], [2.17, 3.07, 21.88], [2.17, 0.0, 21.88], [0.03, 0.0, 24.2], [0.01, 3.1, 24.17], [2.19, 2.93, 26.21], [2.19, 0.08, 26.19], [0.43, 4.81, 28.55], [3.06, 2.15, 29.17], [3.1, 2.29, 41.24], [0.93, 2.29, 40.02], [3.1, 2.29, 38.8], [0.93, 2.29, 37.58], [3.1, 2.29, 36.36], [0.93, 2.29, 35.14], [3.1, 2.29, 33.92], [0.93, 2.29, 32.7], [3.1, 2.29, 31.48], [0.93, 2.29, 30.26], [0.21, 4.34, 41.24], [2.38, 4.34, 40.02], [0.21, 4.34, 38.8], [2.38, 4.34, 37.58], [0.21, 4.34, 36.36], [2.38, 4.34, 35.14], [0.21, 4.34, 33.92], [2.38, 4.34, 32.7], [0.21, 4.34, 31.48], [2.38, 4.34, 30.26], [1.65, 0.24, 41.24], [3.83, 0.24, 40.02], [1.65, 0.24, 38.8], [3.83, 0.24, 37.58], [1.65, 0.24, 36.36], [3.83, 0.24, 35.14], [1.65, 0.24, 33.92], [3.83, 0.24, 32.7], [1.65, 0.24, 31.48], [3.83, 0.24, 30.26]], "relaxed_positions_A": [[0.0, 0.2, 6.8], [4.34, 2.99, 6.76], [2.17, 3.08, 8.7], [2.17, 6.14, 8.73], [0.0, 0.03, 11.11], [0.0, 3.04, 11.11], [2.17, 3.07, 13.19], [2.17, 0.0, 13.19], [0.0, 0.0, 15.37], [0.0, 3.07, 15.37], [2.17, 3.07, 17.54], [2.17, 0.0, 17.54], [0.0, 0.0, 19.71], [0.0, 3.07, 19.71], [2.17, 3.07, 21.88], [2.17, 0.0, 21.88], [0.03, -0.02, 24.14], [-0.02, 3.1, 24.12], [2.17, 2.93, 26.11], [2.19, 0.06, 26.16], [0.39, 4.84, 28.45], [3.13, 2.17, 29.03], [3.1, 2.29, 41.3], [0.93, 2.29, 40.08], [3.1, 2.29, 38.86], [0.93, 2.29, 37.64], [3.1, 2.29, 36.42], [0.93, 2.29, 35.18], [3.1, 2.29, 33.95], [0.93, 2.29, 32.72], [3.09, 2.29, 31.54], [0.93, 2.3, 30.31], [0.21, 4.34, 41.3], [2.38, 4.34, 40.08], [0.21, 4.34, 38.86], [2.38, 4.34, 37.64], [0.21, 4.34, 36.42], [2.38, 4.34, 35.18], [0.21, 4.33, 33.94], [2.39, 4.34, 32.73], [0.25, 4.35, 31.47], [2.44, 4.3, 30.34], [1.66, 0.24, 41.3], [3.83, 0.24, 40.08], [1.66, 0.24, 38.86], [3.83, 0.24, 37.64], [1.66, 0.24, 36.42], [3.83, 0.24, 35.18], [1.65, 0.24, 33.93], [3.82, 0.23, 32.74], [1.62, 0.21, 31.46], [3.76, 0.26, 30.37]], "largest_force_eV_per_A": 0.037}, "notes_on_the_results": {"warnings": ["Spin–orbit coupling may close or invert PbSe's gap, so its edges may be out by a few tenths of an eV.", "The joined cell has rearranged, moving an atom of Se in PbSe by 1.6 Å, and another search could end elsewhere.", "The comparison with measurements had no search of the whole zone, and took every spin–orbit shift from r²SCAN, so it doesn't test how the edges of PbSe are found here."], "why_null": "Values of electron_barrier_eV, hole_barrier_eV and interface_dipole_eV that aren't known to be sound are left out."}, "run_times": ["structure search with the learned potential PET-MAD and D3 (52 atoms): 111 s on 16 vCPUs (AMD EPYC).", "r²SCAN+rVV10 potentials and edges of a bulk crystal in our DFT code (2 atoms): 4 s on 16 vCPUs (AMD EPYC).", "HSE06 band edges of a bulk crystal in our DFT code (2 atoms): 6 s on 16 vCPUs (AMD EPYC).", "r²SCAN+rVV10 relaxation of a slab in our DFT code, 3 runs (22 to 52 atoms): 35 to 1,076 s each on 16 vCPUs (AMD EPYC, Intel Xeon).", "r²SCAN+rVV10 single point of a slab in our DFT code, 3 runs (22 to 52 atoms): 59 to 853 s each on 16 vCPUs (AMD EPYC, Intel Xeon).", "HSE06 band edges of PbSe, at listed points and over the zone, in our DFT code (2 atoms): 9 s on 16 vCPUs (Intel Xeon).", "HSE06 band edges of PbSe over the zone, without and with spin–orbit coupling, each started from r²SCAN, in our DFT code (2 atoms): 41 s on 16 vCPUs (Intel Xeon)."]}